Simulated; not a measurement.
{"formula": "CuAl5Te8", "space_group": "C2", "property": "effective masses", "method": {"name": "r²SCAN+rVV10 without spin–orbit coupling or phonons, as the bare bands' conductivity masses, averaged over each edge's carriers at 300 K", "program": "The DFT code and BoltzTraP2 26.3.1", "known_error": "In our tests against HSE06 with spin–orbit coupling, r²SCAN's mean masses were 8% off for the electrons of 12 semiconductors and 13% off for the holes of nine, which were mostly too light."}, "notes": ["A carrier's mass is the harmonic mean over directions.", "The distance to the next band is the least at one k-point, among the states within 0.1 eV of the edge.", "Spin–orbit coupling on its heavy atoms can change the masses markedly.", "Coordinates of k are in the reciprocal axes of the conventional cell.", "The remaining notes are on the crystal's structure and ground state.", "r²SCAN+rVV10 puts Cu's and Ag's filled d levels too high, so such a compound's gap is typically 0.6 to 1.1 eV too narrow, and can close.", "With spin–orbit coupling a gap in r²SCAN+rVV10 is usually too narrow, so it needn't be nearer the real one than the gap without."], "values": {"electron_mass_mₑ": 0.29, "electron_masses_by_direction_mₑ": {"at 6° from the normal to the ab plane": 0.26, "across that direction": 0.31}, "electron_density_of_states_mass_mₑ": 0.41, "effective_density_of_conduction_states_at_300_K_per_cm3": 6.5e+18, "conduction_bottom_at": "zone-boundary point k = (0, 1, 0)", "distance_to_the_next_conduction_band_eV": 0.29, "hole_mass_mₑ": 0.75, "hole_masses_by_direction_mₑ": {"along a": 0.36, "along b": 1.0, "along c": 5.1}, "hole_density_of_states_mass_mₑ": 1.7, "effective_density_of_valence_states_at_300_K_per_cm3": 5.3e+19, "valence_top_at": "Γ", "distance_to_the_next_valence_band_eV": 0.03}, "structure": {"cell": {"a": 8.445, "b": 11.824, "c": 8.45, "beta": 89.91}, "sites": [["Cu", "2a", 0, 0, 0], ["Al", "2a", 0, 0.488, 0], ["Al", "2b", 0, 0.0107, 0.5], ["Al", "2b", 0, 0.499, 0.5], ["Al", "4c", 0.237, 0.2493, 0.7545], ["Te", "4c", 0.009, 0.6318, 0.7524], ["Te", "4c", 0.0194, 0.1299, 0.2441], ["Te", "4c", 0.243, 0.8686, 0.9879], ["Te", "4c", 0.2466, 0.8678, 0.5146]], "relaxed_in": "r²SCAN+rVV10", "starting_structure": "a guess, made by putting other elements into another crystal's structure, and relaxing or resizing it with learned potentials"}, "ground_state": {"method": "r²SCAN+rVV10", "program": "dft", "energy_above_hull_meV_per_atom": 0, "magnetic_order": "none"}, "run_times": {"this_property": ["r²SCAN+rVV10 single point with band energies, 6 runs (14 atoms, 24 k-points): from 15 s (bands at 44 k-points) to 60 s (bands at 258 k-points) on 16 vCPUs (AMD EPYC), summing to 4.8 min.", "BoltzTraP2, band interpolation and Boltzmann transport (14 atoms, 7 bands, 807 irreducible k-points): 17 s on 4 vCPUs (AMD EPYC).", "Together these used 77 vCPU-minutes."]}}